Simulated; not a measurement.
{"series": "The 180° wall on (10-10), the zigzag inversion boundary IDB*, in bulk MgSe that is strained across its polar axis", "what_changes": "the biaxial strain", "about": "These values are gathered from the members' own records, and the series may have further members that aren't given here. A pair of members is compared in the methods that have both. The methods disagree on it if two put it in opposite orders, each by more than any stated margin, and it's otherwise too close to tell if one is within that margin. Signs are counted likewise. A percentage is null where the mean size is within the margin. Agreement between methods doesn't show that they're right.", "quantities": [{"quantity": "the wall's energy, in mJ/m²", "methods_and_checks": ["Plane-wave PAW DFT at 0 K in the DFT code. r²SCAN+rVV10, r²SCAN and PBEsol each have their own structures, and the LDA and HSE06 are single points on the first's, scaled to their own lattices. No directly measured wall energy was found to check these against."], "members": [{"member": "−3%", "r²SCAN+rVV10": 106.0, "r²SCAN": 95.8, "PBEsol": 92.6, "LDA": 103.6, "HSE06": 88.6}, {"member": "0%", "r²SCAN+rVV10": 82.7, "r²SCAN": 74.8, "PBEsol": 72.6, "LDA": 81.5, "HSE06": 69.6}, {"member": "+3%", "r²SCAN+rVV10": 61.0, "r²SCAN": 55.7, "PBEsol": 53.1, "LDA": 59.8, "HSE06": 52.1}], "agreement": {"margin": 2.0, "all methods": {"on_each_member's_sign": {"agree": 3, "disagree": 0}, "on_each_pair's_order": {"agree": 3, "disagree": 0}}, "r²SCAN against r²SCAN+rVV10": {"on_each_member's_sign": {"agree": 3, "disagree": 0}, "on_each_pair's_order": {"agree": 3, "disagree": 0}, "mean_difference": -7.8, "mean_absolute_difference_as_percent_of_the_mean_size": 9.4, "mean_absolute_difference_in_changes_between_members_as_percent_of_their_mean_size": 10.9}, "PBEsol against r²SCAN+rVV10": {"on_each_member's_sign": {"agree": 3, "disagree": 0}, "on_each_pair's_order": {"agree": 3, "disagree": 0}, "mean_difference": -10.5, "mean_absolute_difference_as_percent_of_the_mean_size": 12.6, "mean_absolute_difference_in_changes_between_members_as_percent_of_their_mean_size": 12.2}, "LDA against r²SCAN+rVV10": {"on_each_member's_sign": {"agree": 3, "disagree": 0}, "on_each_pair's_order": {"agree": 3, "disagree": 0}, "mean_difference": -1.6, "mean_absolute_difference_as_percent_of_the_mean_size": 1.9, "mean_absolute_difference_in_changes_between_members_as_percent_of_their_mean_size": 2.7}, "HSE06 against r²SCAN+rVV10": {"on_each_member's_sign": {"agree": 3, "disagree": 0}, "on_each_pair's_order": {"agree": 3, "disagree": 0}, "mean_difference": -13.1, "mean_absolute_difference_as_percent_of_the_mean_size": 15.8, "mean_absolute_difference_in_changes_between_members_as_percent_of_their_mean_size": 18.9}}}, {"quantity": "the barrier to one step of the whole wall, in mJ/m²", "methods_and_checks": ["Plane-wave PAW DFT at 0 K in the DFT code. r²SCAN+rVV10, r²SCAN and PBEsol each have their own structures, and the LDA and HSE06 are single points on the first's, scaled to their own lattices. These barriers are for a periodic cell, and none has been checked against a measurement. In AlN eight defects' effects on one changed by 100% of their mean size, on average, in a cell of twice the area."], "members": [{"member": "−3%", "r²SCAN+rVV10": 245.9, "r²SCAN": 240.9, "PBEsol": 226.5, "LDA": 241.3, "HSE06": 234.4}, {"member": "0%", "r²SCAN+rVV10": 179.3, "r²SCAN": 177.9, "PBEsol": 162.5, "LDA": 173.1, "HSE06": 173.2}, {"member": "+3%", "r²SCAN+rVV10": 123.0, "r²SCAN": 125.2, "PBEsol": 105.2, "LDA": 111.2, "HSE06": 121.6}], "agreement": {"margin": 2.0, "all methods": {"on_each_member's_sign": {"agree": 3, "disagree": 0}, "on_each_pair's_order": {"agree": 3, "disagree": 0}}, "r²SCAN against r²SCAN+rVV10": {"on_each_member's_sign": {"agree": 3, "disagree": 0}, "on_each_pair's_order": {"agree": 3, "disagree": 0}, "mean_difference": -1.4, "mean_absolute_difference_as_percent_of_the_mean_size": 1.6, "mean_absolute_difference_in_changes_between_members_as_percent_of_their_mean_size": 5.9}, "PBEsol against r²SCAN+rVV10": {"on_each_member's_sign": {"agree": 3, "disagree": 0}, "on_each_pair's_order": {"agree": 3, "disagree": 0}, "mean_difference": -18.0, "mean_absolute_difference_as_percent_of_the_mean_size": 9.9, "mean_absolute_difference_in_changes_between_members_as_percent_of_their_mean_size": 2.1}, "LDA against r²SCAN+rVV10": {"on_each_member's_sign": {"agree": 3, "disagree": 0}, "on_each_pair's_order": {"agree": 3, "disagree": 0}, "mean_difference": -7.53, "mean_absolute_difference_as_percent_of_the_mean_size": 4.1, "mean_absolute_difference_in_changes_between_members_as_percent_of_their_mean_size": 5.9}, "HSE06 against r²SCAN+rVV10": {"on_each_member's_sign": {"agree": 3, "disagree": 0}, "on_each_pair's_order": {"agree": 3, "disagree": 0}, "mean_difference": -6.33, "mean_absolute_difference_as_percent_of_the_mean_size": 3.5, "mean_absolute_difference_in_changes_between_members_as_percent_of_their_mean_size": 8.2}}}]}